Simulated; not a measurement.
{"material": "P4/mmm FePd(001) on R3m BaTiO₃(11-20)", "family": "metals on semiconductors and insulators", "design": {"substrate": "BaTiO3 R3m", "film": "FePd", "fit": 1}, "method": "One abrupt interface between two stoichiometric slabs in vacuum, at 0 K, with the film strained to the substrate. Indices are on the axes of each space group's standard setting. Each crystal was relaxed beforehand in r²SCAN+rVV10 in VASP. The learned potential PET-MAD ranked its faces and endings, and with D3 chose the arrangement, and but for magnetic metals and some other magnets set the film's thinning and inner displacements and each slab's far face, which DFT holds as they are. r²SCAN+rVV10 in our DFT code (PAW, 480 eV, dipole correction) relaxed up to 6 Å on each side of the interface, and the same atoms of each slab alone, for up to three pairs of endings. The values are those of the pair with the highest work of separation less the cost of its two cuts, which is the potential's less what the bare slabs gain in DFT. Band edges are those of the unstrained bulk crystals in HSE06, plus any spin–orbit shift from r²SCAN in VASP, lined up by the atoms' potentials in each slab's middle, and followed to the interface along any field there.", "check_against_measurements": {"summary": "The barriers were compared with published measurements on 249 pairs, whatever face was measured and with a pair's two barriers related by its measured gap, and were 0.45 eV off for electrons and 0.53 for holes (root mean square), with the largest misses on wide gaps. Their differences between two substrates under one metal beat predicting none, though for electrons only narrowly without the gaps of over 5 eV, but those between two metals on one substrate didn't: they were 0.44 eV off against 0.38, though 70% of those measured at 0.2 eV or more had the right sign. The works were compared with those of 62 pairs, mostly from liquid drops on ceramics or glass and then raised by 28% (the median by which the solid metals' calculated surface energies exceed their liquids' measured surface tensions), and were 0.76 J/m² too high on average, most of all on nitrides, SiC and diamond, and their differences were worse than predicting none (1.04 against 0.54 J/m²). The dipole is unchecked. Where two metals' barriers were calculated to differ by 0.65 eV or more, the measured difference was typically a third of that, so a ranking of metals is the calculation's, and may not hold in real contacts. The 25 electron barriers that were calculated at 0.6 eV or less, with 1.5 eV or more for holes, were 0.5 eV too low on average. About a fifth of the library was added after this comparison: most of its magnets, ordered alloys and semimetals, every crystal of over 24 atoms, and those with Pr, Nd or a noble gas. Eleven electron barriers with those metals, seven of them Cr's, were then 0.77 eV off, or 0.43 without Cr on BN, which was 2.2 eV too low. Three more were stopped unfinished.", "properties": {"electron barrier": {"bar": "missed, with an error in a change of substrate of 0.63 eV, against a bar of 0.40 and 1.31 for predicting no change", "least_change_taken_as_resolved": "0.65 eV"}, "hole barrier": {"bar": "missed, with an error in a change of substrate of 0.80 eV, against a bar of 0.40 and 1.71 for predicting no change", "least_change_taken_as_resolved": "0.8 eV"}}, "failed": {"a barrier's change between two metals on one substrate": "an error of 0.44 eV, against a bar of 0.40 and 0.38 for predicting no change", "work of separation": "an error in a change of 1.04 J/m², against a bar of 0.45 and 0.54 for predicting no change"}}, "known_limit": "Against measurements of liquid metals on crystals with a gap, this method's works of separation did worse than predicting no change. They are those of ideal, clean faces, and can be many times the measured ones, above all on diamond, SiC and nitrides.", "warnings": ["r²SCAN often makes a magnetic metal's moments too large, as it may FePd's.", "Nothing tests how far the two crystals would react in time, or whether this interface could be grown. Other faces, endings or oxygen contents can give very different values."], "caution": "Some of these results are doubtful; see the notes after them.", "substrate": {"formula": "BaTiO3", "space_group": "R3m", "lattice_lengths_A": [5.654, 5.654, 6.944], "face": "(11-20)", "cells_in_the_ending": 1, "outer_planes_before_relaxing": "O, BaTiO at 1.4 Å, O₂ at 2.8 Å (the cut goes through a plane of O₂, and leaves it partly filled, with O)", "on_the_relaxed_bare_face": "each element's outermost atom lies at a depth of 0.0 Å for O, 1.0 Å for Ba and 1.2 Å for Ti", "hse06_gap_eV": 3.67, "r2scan_rvv10_gap_without_spin_orbit_coupling_eV": 2.6, "spin_orbit_coupling_included": true, "bare_ionisation_energy_eV": 7.01, "bare_electron_affinity_eV": 3.34}, "film": {"formula": "FePd", "space_group": "P4/mmm", "lattice_lengths_A": [2.7, 2.7, 3.721], "face": "(001)", "cells_in_the_ending": 1, "outer_planes_before_relaxing": "Fe, Pd at 1.9 Å", "on_the_relaxed_bare_face": "each element's outermost atom lies at a depth of 0.0 Å for Fe and 1.8 Å for Pd", "note": "The lattice lengths are the unstrained crystal's, and the bare levels the strained film's.", "bare_work_function_eV": 4.44}, "fit": "6 cells of FePd(001) on 2 of BaTiO₃(11-20), with [100] along [1-102], in 45.3 Å² and 118 atoms; the film is strained by +4.9% and −1.2% in the plane and −2.0% along its normal", "values": {"electron_barrier_eV": 0.27, "hole_barrier_eV": 3.4, "work_of_separation_J_per_m2": 1.65, "shortest_distance_across_A": 1.89, "interface_dipole_eV": 0.82}, "standard_errors": {"electron_barrier_eV": 0.2, "hole_barrier_eV": 0.2, "interface_dipole_eV": 0.2}, "definitions": {"electron_barrier_eV": "The substrate's conduction edge less the Fermi level.", "hole_barrier_eV": "The Fermi level less the substrate's valence edge.", "work_of_separation_J_per_m2": "The energy to part the interface into two relaxed slabs, with the film still strained.", "shortest_distance_across_A": "The shortest distance between an atom of the substrate and one of the film.", "interface_dipole_eV": "How far joining raises the film's levels against the substrate's, from where a common vacuum level puts them.", "standard_errors": "Rough allowances for tied endings, a field in a slab, charge in r²SCAN's bands or a semimetal's gap on the k-mesh. They aren't statistical, and leave out the method's own error."}, "search": ["the learned potential PET-MAD, with D3's dispersion, relaxed 32 placings of 2 pairs of endings, and has a work of separation of 2.33 J/m² for this one", "BaTiO₃ ends, before relaxing and in one cell of its face, in O, BaTiO at 1.4 Å, O₂ at 2.8 Å (the cut goes through a plane of O₂, and leaves it partly filled, with O)", "FePd ends, before relaxing and in one cell of its face, in Fe, Pd at 1.9 Å", "the potential has no spin, and was given Cr in place of Fe", "in the search, magnetic FePd kept its bulk's structure throughout"], "other_endings": ["in the same DFT with FePd ending in Pd, Fe at 1.9 Å, which ranks 0.53 J/m² behind: electron barrier 0.39 eV, hole barrier 3.28 eV, dipole +0.95 eV and work of separation 1.02 J/m², with a bare work function of 4.68 eV for FePd and Pd–O nearest across (its joined cell's furthest atom, of O, moved 0.30 Å; less sure, for charge in r²SCAN's own bands)"], "bonding": "shortest distance across 1.89 Å (Fe–O, the film's atom first); contacts within 1.17 times their covalent radii and 0.7 Å of both atoms' shortest: Fe–O 13.2 per nm² at 1.89–2.26 Å, Fe–Ti 6.6 per nm² at 2.62–2.87 Å", "magnetism": ["bulk FePd is ferromagnetic, with 3.2 µB on Fe and 3.5 µB for each formula unit, which came lowest from 6 collinear starts in VASP's r²SCAN before it was relaxed, by 87 meV for each magnetic atom; longer and non-collinear orders weren't tried, and the real crystal's may differ", "in our DFT code's spheres, which differ from VASP's, its magnetic atoms nearest the interface have 3.0 to 3.2 µB on Fe, against 3.3 µB on Fe at the bare face; inside the slab they have 3.3 µB on Fe", "with spins started as in the bulk, the joined cell has 84.2 µB, and its parts 85.7"], "moments_of_the_structures_atoms_bohr_magnetons": [-0.0, -0.0, -0.0, -0.0, -0.0, -0.0, -0.0, -0.0, 0.0, 0.0, -0.0, -0.0, -0.01, 0.0, 0.0, 0.0, -0.0, -0.03, 0.0, 0.0, 0.0, -0.0, -0.11, 0.01, 0.01, 0.01, -0.0, -0.19, 0.02, 0.01, -0.0, -0.01, -0.17, 0.03, 0.15, -0.0, -0.0, -0.0, -0.0, -0.0, -0.0, -0.0, -0.0, 0.0, 0.0, -0.0, -0.0, -0.0, 0.0, 0.0, 0.0, -0.0, -0.02, 0.0, 0.0, 0.0, -0.0, -0.09, 0.01, 0.01, 0.01, -0.0, -0.19, 0.02, 0.01, -0.0, -0.01, -0.27, 0.04, 0.12, 0.32, 3.36, 0.39, 3.3, 0.4, 3.29, 0.39, 2.99, 0.32, 3.36, 0.39, 3.3, 0.39, 3.31, 0.39, 3.07, 0.32, 3.36, 0.39, 3.3, 0.4, 3.31, 0.38, 3.05, 0.32, 3.36, 0.39, 3.3, 0.39, 3.25, 0.39, 2.95, 0.32, 3.36, 0.39, 3.31, 0.37, 3.3, 0.39, 3.17, 0.32, 3.36, 0.39, 3.31, 0.39, 3.3, 0.39, 3.18], "structure": {"cell_A": [[0.015, 5.664, 0.0], [-8.003, 0.0, 0.0], [0.0, 0.0, 48.0]], "symbols": "O Ba Ti O O O Ba Ti O O O Ba Ti O O O Ba Ti O O O Ba Ti O O O Ba Ti O O O Ba Ti O O O Ba Ti O O O Ba Ti O O O Ba Ti O O O Ba Ti O O O Ba Ti O O O Ba Ti O O O Ba Ti O O Pd Fe Pd Fe Pd Fe Pd Fe Pd Fe Pd Fe Pd Fe Pd Fe Pd Fe Pd Fe Pd Fe Pd Fe Pd Fe Pd Fe Pd Fe Pd Fe Pd Fe Pd Fe Pd Fe Pd Fe Pd Fe Pd Fe Pd Fe Pd Fe", "substrate_atoms": 70, "positions_from_the_learned_potential_A": [[-2.03, 4.23, 7.3], [-0.0, 5.64, 8.33], [-2.0, 3.03, 8.55], [-0.04, 2.67, 8.47], [-2.03, 4.16, 9.96], [-2.04, 1.24, 9.81], [0.0, 2.82, 11.33], [-1.94, 0.08, 11.27], [-0.06, 5.61, 11.27], [-2.04, 1.34, 12.69], [-2.03, 4.17, 12.73], [0.01, 5.66, 14.12], [-1.95, 2.89, 14.12], [-0.06, 2.77, 14.12], [-2.03, 4.17, 15.52], [-2.04, 1.34, 15.55], [0.0, 2.83, 16.95], [-1.96, 0.05, 16.95], [-0.05, 5.6, 16.95], [-2.04, 1.34, 18.35], [-2.03, 4.17, 18.38], [0.01, 5.66, 19.78], [-1.95, 2.89, 19.78], [-0.06, 2.77, 19.78], [-2.02, 4.21, 21.22], [-2.02, 1.36, 21.27], [0.0, 2.79, 22.6], [-2.03, 5.65, 22.55], [-0.01, 5.62, 22.62], [-2.02, 1.37, 24.14], [-2.01, 4.17, 24.08], [0.01, 5.59, 25.25], [-2.01, 2.81, 25.42], [-0.12, 2.74, 25.8], [-2.03, 4.36, 27.01], [-6.03, 4.23, 7.3], [-4.01, 5.64, 8.33], [-6.0, 3.03, 8.55], [-4.04, 2.67, 8.47], [-6.03, 4.16, 9.96], [-6.05, 1.24, 9.81], [-4.0, 2.82, 11.33], [-5.95, 0.08, 11.27], [-4.06, 5.61, 11.27], [-6.04, 1.34, 12.69], [-6.03, 4.17, 12.73], [-3.99, 5.66, 14.12], [-5.96, 2.89, 14.12], [-4.06, 2.77, 14.12], [-6.03, 4.17, 15.52], [-6.04, 1.34, 15.55], [-4.0, 2.83, 16.95], [-5.96, 0.05, 16.95], [-4.05, 5.6, 16.95], [-6.04, 1.34, 18.35], [-6.03, 4.17, 18.38], [-3.99, 5.66, 19.78], [-5.96, 2.89, 19.78], [-4.06, 2.77, 19.78], [-6.02, 4.2, 21.2], [-6.02, 1.36, 21.26], [-4.03, 2.79, 22.59], [-6.03, 5.63, 22.58], [-3.98, 5.62, 22.62], [-6.02, 1.34, 24.11], [-6.01, 4.18, 24.0], [-4.03, 5.59, 25.26], [-5.99, 2.77, 25.51], [-3.94, 2.75, 25.79], [-6.04, 4.27, 26.71], [-4.75, 1.37, 40.7], [-6.07, 5.62, 38.88], [-4.75, 1.37, 37.06], [-6.07, 5.62, 35.24], [-4.75, 1.37, 33.41], [-6.07, 5.62, 31.59], [-4.75, 1.37, 29.77], [-6.07, 5.62, 27.94], [-2.08, 1.37, 40.7], [-3.4, 5.62, 38.88], [-2.08, 1.37, 37.06], [-3.4, 5.62, 35.24], [-2.08, 1.37, 33.41], [-3.4, 5.62, 31.59], [-2.08, 1.37, 29.77], [-3.4, 5.62, 27.94], [-7.42, 1.37, 40.7], [-0.74, 5.62, 38.88], [-7.42, 1.37, 37.06], [-0.74, 5.62, 35.24], [-7.42, 1.37, 33.41], [-0.74, 5.62, 31.59], [-7.42, 1.37, 29.77], [-0.74, 5.62, 27.94], [-4.74, 4.2, 40.7], [-6.08, 2.79, 38.88], [-4.74, 4.2, 37.06], [-6.08, 2.79, 35.24], [-4.74, 4.2, 33.41], [-6.08, 2.79, 31.59], [-4.74, 4.2, 29.77], [-6.08, 2.79, 27.94], [-2.07, 4.2, 40.7], [-3.41, 2.79, 38.88], [-2.07, 4.2, 37.06], [-3.41, 2.79, 35.24], [-2.07, 4.2, 33.41], [-3.41, 2.79, 31.59], [-2.07, 4.2, 29.77], [-3.41, 2.79, 27.94], [-7.41, 4.2, 40.7], [-0.74, 2.79, 38.88], [-7.41, 4.2, 37.06], [-0.74, 2.79, 35.24], [-7.41, 4.2, 33.41], [-0.74, 2.79, 31.59], [-7.41, 4.2, 29.77], [-0.74, 2.79, 27.94]], "relaxed_positions_A": [[-2.03, 4.23, 7.3], [-0.0, 5.64, 8.33], [-2.0, 3.03, 8.55], [-0.04, 2.67, 8.47], [-2.03, 4.16, 9.96], [-2.04, 1.24, 9.81], [0.0, 2.82, 11.33], [-1.94, 0.08, 11.27], [-0.06, 5.61, 11.27], [-2.04, 1.34, 12.69], [-2.03, 4.17, 12.73], [0.01, 5.66, 14.12], [-1.95, 2.89, 14.12], [-0.06, 2.77, 14.12], [-2.03, 4.17, 15.52], [-2.04, 1.34, 15.55], [0.0, 2.83, 16.95], [-1.96, 0.05, 16.95], [-0.05, 5.6, 16.95], [-2.04, 1.34, 18.35], [-2.03, 4.17, 18.38], [0.01, 5.66, 19.78], [-1.95, 2.89, 19.78], [-0.06, 2.77, 19.78], [-2.01, 4.21, 21.2], [-2.03, 1.38, 21.25], [0.01, 2.79, 22.58], [-2.01, 5.66, 22.54], [-0.01, 5.62, 22.63], [-2.02, 1.4, 24.14], [-2.01, 4.21, 24.06], [0.0, 5.61, 25.33], [-2.01, 2.85, 25.35], [-0.08, 2.7, 25.69], [-2.02, 4.34, 26.92], [-6.03, 4.23, 7.3], [-4.01, 5.64, 8.33], [-6.0, 3.03, 8.55], [-4.04, 2.67, 8.47], [-6.03, 4.16, 9.96], [-6.05, 1.24, 9.81], [-4.0, 2.82, 11.33], [-5.95, 0.08, 11.27], [-4.06, 5.61, 11.27], [-6.04, 1.34, 12.69], [-6.03, 4.17, 12.73], [-3.99, 5.66, 14.12], [-5.96, 2.89, 14.12], [-4.06, 2.77, 14.12], [-6.03, 4.17, 15.52], [-6.04, 1.34, 15.55], [-4.0, 2.83, 16.95], [-5.96, 0.05, 16.95], [-4.05, 5.6, 16.95], [-6.04, 1.34, 18.35], [-6.03, 4.17, 18.38], [-3.99, 5.66, 19.78], [-5.96, 2.89, 19.78], [-4.06, 2.77, 19.78], [-6.02, 4.2, 21.19], [-6.03, 1.37, 21.26], [-4.02, 2.79, 22.57], [-6.01, 5.65, 22.57], [-4.0, 5.62, 22.63], [-6.02, 1.36, 24.15], [-6.01, 4.18, 24.04], [-4.02, 5.6, 25.32], [-6.0, 2.83, 25.42], [-3.96, 2.7, 25.69], [-6.03, 4.25, 26.75], [-4.73, 1.18, 40.82], [-6.05, 5.43, 38.99], [-4.73, 1.18, 37.17], [-6.05, 5.43, 35.35], [-4.73, 1.18, 33.53], [-6.05, 5.43, 31.67], [-4.72, 1.22, 29.83], [-6.02, 5.55, 28.13], [-2.06, 1.18, 40.82], [-3.38, 5.43, 38.99], [-2.06, 1.18, 37.17], [-3.38, 5.43, 35.35], [-2.06, 1.18, 33.53], [-3.42, 5.46, 31.7], [-2.06, 1.28, 29.89], [-3.23, 5.34, 28.26], [-7.4, 1.18, 40.82], [-0.72, 5.43, 38.99], [-7.4, 1.18, 37.17], [-0.72, 5.43, 35.35], [-7.4, 1.18, 33.53], [-0.68, 5.47, 31.7], [-7.41, 1.22, 29.81], [-0.86, 5.37, 28.25], [-4.72, 4.01, 40.82], [-6.06, 2.6, 38.99], [-4.72, 4.01, 37.17], [-6.06, 2.6, 35.35], [-4.72, 4.01, 33.53], [-6.06, 2.59, 31.69], [-4.71, 3.99, 29.87], [-6.07, 2.68, 28.03], [-2.05, 4.01, 40.82], [-3.39, 2.6, 38.99], [-2.05, 4.01, 37.17], [-3.39, 2.6, 35.35], [-2.05, 4.01, 33.53], [-3.45, 2.57, 31.74], [-2.05, 3.99, 30.09], [-3.42, 2.41, 27.81], [-7.39, 4.01, 40.82], [-0.72, 2.6, 38.99], [-7.39, 4.01, 37.17], [-0.72, 2.6, 35.35], [-7.39, 4.01, 33.53], [-0.66, 2.57, 31.74], [-7.4, 4.0, 29.87], [-0.73, 2.46, 27.84]], "largest_force_eV_per_A": 0.06}, "notes_on_the_results": {"warnings": ["BaTiO₃'s bare levels, and so the dipole, are those of its partly filled plane, and may be far from a real surface's. So may the line-up, where the crystals hardly bond.", "The Fermi level has reached r²SCAN's own conduction band, whose carriers hold it back, so the barriers are less sure. The edges are read just behind the relaxed atoms."]}, "run_times": ["structure search with the learned potential PET-MAD and D3 (118 atoms): 164 s on 16 vCPUs (Intel Xeon).", "r²SCAN+rVV10 potentials and edges of a bulk crystal in our DFT code (5 atoms): 8 s on 16 vCPUs (Intel Xeon).", "HSE06 band edges of a bulk crystal in our DFT code (5 atoms): 6 s on 16 vCPUs (AMD EPYC).", "r²SCAN+rVV10 relaxation of a slab in our DFT code, 5 runs (48 to 118 atoms): 71 to 3,343 s each on 16 vCPUs (Intel Xeon).", "r²SCAN+rVV10 single point of a slab in our DFT code, 2 runs (118 atoms): 436 to 814 s each on 60 vCPUs (Intel Xeon).", "r²SCAN+rVV10 single point of a slab in our DFT code, 3 runs (48 to 70 atoms): 84 to 88 s each on 16 vCPUs (Intel Xeon)."]}